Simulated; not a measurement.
{"material": "Pnma IrSi(101) on Fm-3m PbS(100)", "family": "metals on semiconductors and insulators", "design": {"substrate": "PbS", "film": "IrSi", "fit": 1}, "method": "One abrupt interface between two stoichiometric slabs in vacuum, at 0 K, with the film strained to the substrate. Indices are on the axes of each space group's standard setting. Each crystal was relaxed beforehand in r²SCAN+rVV10 in VASP. The learned potential PET-MAD ranked its faces and endings, and with D3 chose the arrangement, and but for magnetic metals and some other magnets set the film's thinning and inner displacements and each slab's far face, which DFT holds as they are. r²SCAN+rVV10 in our DFT code (PAW, 480 eV, dipole correction) relaxed up to 6 Å on each side of the interface, and the same atoms of each slab alone, for up to three pairs of endings. The values are those of the pair with the highest work of separation less the cost of its two cuts, which is the potential's less what the bare slabs gain in DFT. That pair's bare film is then compared, by its shape, with a table, made once beforehand, of the substrates that this library's calculations relaxed for the same cut of its face. Here the most like of them lies clearly above the lowest in a cell that tiles this one, of those with no more paired anions. So the film is also started from that lowest slab, strained to fit, and relaxed and run in the same way as the search's. It ends 0.16 J/m² lower, so the work of separation, the film's bare levels and the dipole are that film's. Band edges are those of the unstrained bulk crystals in HSE06, plus any spin–orbit shift, lined up by the atoms' potentials in each slab's middle, and followed to the interface along any field there. The spin–orbit shifts of PbS are HSE06's own, on that build. They're how far the whole zone's edges move, against the mean potential, when the coupling is turned on.", "check_against_measurements": {"summary": "The barriers were compared with published measurements on 249 pairs, whatever face was measured and with a pair's two barriers related by its measured gap, and were 0.45 eV off for electrons and 0.53 for holes (root mean square), with the largest misses on wide gaps. Their differences between two substrates under one metal beat predicting none, though for electrons only narrowly without the gaps of over 5 eV, but those between two metals on one substrate didn't: they were 0.44 eV off against 0.38, though 70% of those measured at 0.2 eV or more had the right sign. The works were compared with those of 62 pairs, mostly from liquid drops on ceramics or glass and then raised by 28% (the median by which the solid metals' calculated surface energies exceed their liquids' measured surface tensions), and were 0.76 J/m² too high on average, most of all on nitrides, SiC and diamond, and their differences were worse than predicting none (1.04 against 0.54 J/m²). The dipole is unchecked. Where two metals' barriers were calculated to differ by 0.65 eV or more, the measured difference was typically a third of that, so a ranking of metals is the calculation's, and may not hold in real contacts. The 25 electron barriers that were calculated at 0.6 eV or less, with 1.5 eV or more for holes, were 0.5 eV too low on average. About a fifth of the library was added after this comparison: most of its magnets, ordered alloys and semimetals, every crystal of over 24 atoms, and those with Pr, Nd or a noble gas. Eleven electron barriers with those metals, seven of them Cr's, were then 0.77 eV off, or 0.43 without Cr on BN, which was 2.2 eV too low. Three more were stopped unfinished.", "properties": {"electron barrier": {"bar": "missed, with an error in a change of substrate of 0.63 eV, against a bar of 0.40 and 1.31 for predicting no change", "least_change_taken_as_resolved": "0.65 eV"}, "hole barrier": {"bar": "missed, with an error in a change of substrate of 0.80 eV, against a bar of 0.40 and 1.71 for predicting no change", "least_change_taken_as_resolved": "0.8 eV"}}, "failed": {"a barrier's change between two metals on one substrate": "an error of 0.44 eV, against a bar of 0.40 and 0.38 for predicting no change", "work of separation": "an error in a change of 1.04 J/m², against a bar of 0.45 and 0.54 for predicting no change"}}, "known_limit": "Against measurements of liquid metals on crystals with a gap, this method's works of separation did worse than predicting no change. They are those of ideal, clean faces, and can be many times the measured ones, above all on diamond, SiC and nitrides. Our DFT code often warns that a k-mesh, which is shifted off Γ, lacks the crystal's symmetry. For 107 bulk crystals with that warning, the HSE06 gaps were within 0.1 eV of VASP's. Its effect on the slabs is untested.", "warnings": ["Nothing tests how far the two crystals would react in time, or whether this interface could be grown. Other faces, endings or oxygen contents can give very different values."], "caution": "Some of these results are doubtful; see the notes after them.", "substrate": {"formula": "PbS", "space_group": "Fm-3m", "lattice_lengths_A": [5.944, 5.944, 5.944], "face": "(100)", "cells_in_the_ending": 1, "outer_planes_before_relaxing": "PbS, PbS at 3.0 Å", "on_the_relaxed_bare_face": "each element's outermost atom lies at a depth of 0.0 Å for Pb and 0.0 Å for S", "hse06_gap_eV": 0.3, "r2scan_rvv10_gap_without_spin_orbit_coupling_eV": 0.59, "spin_orbit_coupling_included": true, "bare_ionisation_energy_eV": 4.4, "bare_electron_affinity_eV": 4.1}, "film": {"formula": "IrSi", "space_group": "Pnma", "lattice_lengths_A": [5.529, 3.248, 6.244], "face": "(101)", "cells_in_the_ending": 1, "outer_planes_before_relaxing": "Si, Ir₂Si at 0.7 Å, Ir₂Si at 2.5 Å", "on_the_relaxed_bare_face": "each element's outermost atom lies at a depth of 0.0 Å for Si and 0.4 Å for Ir", "note": "The lattice lengths are the unstrained crystal's, and the bare levels the strained film's.", "bare_work_function_eV": 5.25}, "fit": "4 cells of IrSi(101) on 6 of PbS(100), with [10-1] along [011], in 106.0 Å² and 192 atoms; the film is strained by +0.8% and −2.9% in the plane and +1.4% along its normal", "values": {"electron_barrier_eV": 0.1, "hole_barrier_eV": 0.21, "work_of_separation_J_per_m2": 1.12, "shortest_distance_across_A": 2.19, "interface_dipole_eV": 1.06}, "standard_errors": {}, "definitions": {"electron_barrier_eV": "The substrate's conduction edge less the Fermi level.", "hole_barrier_eV": "The Fermi level less the substrate's valence edge.", "work_of_separation_J_per_m2": "The energy to part the interface into two relaxed slabs, with the film still strained.", "shortest_distance_across_A": "The shortest distance between an atom of the substrate and one of the film.", "interface_dipole_eV": "How far joining raises the film's levels against the substrate's, from where a common vacuum level puts them."}, "search": ["the learned potential PET-MAD, with D3's dispersion, relaxed 32 placings, and has a work of separation of 1.25 J/m² for this one, against its own bare slabs", "PbS ends, before relaxing and in one cell of its face, in PbS, PbS at 3.0 Å", "IrSi ends, before relaxing and in one cell of its face, in Si, Ir₂Si at 0.7 Å, Ir₂Si at 2.5 Å"], "other_endings": [], "bonding": "shortest distance across 2.19 Å (Si–S, the film's atom first); contacts within 1.17 times their covalent radii and 0.7 Å of both atoms' shortest: Si–S 3.8 per nm² at 2.19–2.28 Å, Ir–S 0.9 per nm² at 2.42 Å, Ir–Pb 4.7 per nm² at 2.88–2.92 Å", "structure": {"cell_A": [[8.407, 0.0, 0.0], [0.0, 12.61, 0.0], [0.0, 0.0, 48.0]], "symbols": "Pb S Pb S Pb S Pb S Pb S Pb S Pb S Pb S Pb S Pb S Pb S Pb S Pb S Pb S Pb S Pb S Pb S Pb S Pb S Pb S Pb S Pb S Pb S Pb S Pb S Pb S Pb S Pb S Pb S Pb S Pb S Pb S Pb S Pb S Pb S Pb S Pb S Pb S Pb S Pb S Pb S Pb S Pb S Pb S Pb S Pb S Pb S Pb S Si Si Ir Ir Ir Ir Si Si Si Si Ir Ir Ir Ir Si Si Si Si Ir Ir Ir Ir Si Si Si Si Ir Ir Ir Ir Si Si Si Si Ir Ir Ir Ir Si Si Si Si Ir Ir Ir Ir Si Si Si Si Ir Ir Ir Ir Si Si Si Si Ir Ir Ir Ir Si Si Si Si Ir Ir Ir Ir Si Si Si Si Ir Ir Ir Ir Si Si Si Si Ir Ir Ir Ir Si Si Si Si Ir Ir Ir Ir Si Si", "substrate_atoms": 96, "positions_from_the_learned_potential_A": [[2.11, 2.1, 6.69], [0.01, 0.01, 6.73], [0.0, 12.61, 9.51], [2.11, 2.1, 9.46], [2.1, 2.1, 12.62], [0.0, 0.0, 12.62], [0.0, 0.0, 15.59], [2.1, 2.1, 15.59], [2.1, 2.1, 18.56], [0.0, 0.0, 18.56], [0.0, 0.0, 21.53], [2.1, 2.1, 21.53], [2.1, 2.1, 24.47], [8.39, 0.03, 24.39], [8.31, 12.36, 27.93], [2.19, 2.1, 27.65], [2.11, 6.31, 6.69], [0.01, 4.21, 6.73], [0.0, 4.2, 9.51], [2.11, 6.3, 9.46], [2.1, 6.3, 12.62], [0.0, 4.2, 12.62], [8.41, 4.2, 15.59], [2.1, 6.3, 15.59], [2.1, 6.3, 18.56], [8.41, 4.2, 18.56], [0.0, 4.2, 21.53], [2.1, 6.3, 21.53], [2.09, 6.27, 24.47], [8.39, 4.18, 24.39], [8.3, 4.45, 27.94], [2.31, 5.98, 27.55], [2.11, 10.51, 6.69], [0.01, 8.41, 6.73], [0.0, 8.4, 9.51], [2.11, 10.51, 9.46], [2.1, 10.51, 12.62], [0.0, 8.41, 12.62], [0.0, 8.41, 15.59], [2.1, 10.51, 15.59], [2.1, 10.51, 18.56], [0.0, 8.41, 18.56], [0.0, 8.41, 21.53], [2.1, 10.51, 21.53], [2.09, 10.53, 24.47], [0.02, 8.41, 24.4], [8.25, 8.4, 27.84], [2.31, 10.82, 27.55], [6.31, 2.1, 6.69], [4.21, 0.01, 6.73], [4.21, 12.61, 9.51], [6.31, 2.1, 9.46], [6.3, 2.1, 12.62], [4.2, 0.0, 12.62], [4.2, 0.0, 15.59], [6.3, 2.1, 15.59], [6.3, 2.1, 18.56], [4.2, 0.0, 18.56], [4.2, 0.0, 21.53], [6.3, 2.1, 21.53], [6.33, 2.09, 24.37], [4.19, 0.02, 24.37], [4.33, 0.08, 27.66], [6.96, 2.09, 28.85], [6.31, 6.31, 6.69], [4.21, 4.21, 6.73], [4.21, 4.2, 9.51], [6.31, 6.3, 9.46], [6.3, 6.3, 12.62], [4.2, 4.2, 12.62], [4.2, 4.2, 15.59], [6.3, 6.3, 15.59], [6.3, 6.3, 18.56], [4.2, 4.2, 18.56], [4.2, 4.2, 21.53], [6.3, 6.3, 21.53], [6.32, 6.32, 24.52], [4.19, 4.19, 24.37], [4.33, 4.12, 27.66], [6.28, 6.41, 27.34], [6.31, 10.51, 6.69], [4.21, 8.41, 6.73], [4.21, 8.4, 9.51], [6.31, 10.51, 9.46], [6.3, 10.51, 12.62], [4.2, 8.41, 12.62], [4.2, 8.41, 15.59], [6.3, 10.51, 15.59], [6.3, 10.51, 18.56], [4.2, 8.41, 18.56], [4.2, 8.41, 21.53], [6.3, 10.51, 21.53], [6.32, 10.49, 24.52], [4.16, 8.41, 24.47], [4.24, 8.4, 27.62], [6.28, 10.39, 27.35], [3.1, 3.66, 41.31], [7.76, 3.66, 40.94], [1.25, 5.24, 40.73], [5.4, 3.66, 40.59], [7.35, 5.24, 39.0], [3.06, 3.67, 38.93], [4.92, 5.24, 38.84], [1.25, 5.24, 38.3], [7.78, 3.66, 37.23], [4.12, 3.67, 36.76], [5.92, 5.24, 36.54], [1.69, 3.67, 36.5], [3.7, 5.2, 34.82], [7.87, 3.62, 34.75], [1.25, 5.23, 34.57], [6.02, 5.2, 34.09], [4.1, 3.68, 33.0], [0.47, 3.68, 32.42], [2.27, 5.32, 32.4], [6.41, 3.64, 32.27], [0.01, 5.31, 30.67], [4.07, 4.03, 30.54], [6.05, 5.37, 30.41], [2.3, 5.52, 29.86], [3.1, 6.81, 41.31], [7.76, 6.82, 40.94], [1.25, 8.39, 40.73], [5.4, 6.81, 40.59], [7.35, 8.39, 39.0], [3.06, 6.82, 38.93], [4.92, 8.39, 38.84], [1.25, 8.4, 38.3], [7.78, 6.82, 37.23], [4.12, 6.82, 36.76], [5.92, 8.39, 36.54], [1.69, 6.82, 36.5], [3.69, 8.4, 34.85], [7.84, 6.78, 34.82], [1.2, 8.4, 34.64], [6.03, 8.4, 34.13], [4.15, 6.82, 33.1], [0.45, 6.83, 32.56], [2.26, 8.4, 32.49], [6.47, 6.82, 32.38], [0.0, 8.4, 30.7], [4.16, 6.96, 30.69], [6.07, 8.4, 30.47], [2.31, 8.4, 30.14], [3.1, 9.97, 41.31], [7.76, 9.97, 40.94], [1.25, 11.54, 40.73], [5.4, 9.97, 40.59], [7.35, 11.55, 39.0], [3.06, 9.97, 38.93], [4.92, 11.54, 38.84], [1.25, 11.55, 38.3], [7.78, 9.97, 37.23], [4.12, 9.97, 36.76], [5.92, 11.55, 36.54], [1.69, 9.97, 36.5], [3.7, 11.6, 34.82], [7.84, 10.02, 34.82], [1.25, 11.57, 34.57], [6.02, 11.6, 34.1], [4.14, 9.98, 33.1], [0.45, 9.97, 32.56], [2.27, 11.48, 32.4], [6.47, 9.99, 32.38], [0.02, 11.49, 30.67], [4.16, 9.84, 30.69], [6.05, 11.43, 30.4], [2.3, 11.28, 29.86], [3.1, 0.51, 41.31], [7.76, 0.51, 40.94], [1.25, 2.09, 40.73], [5.4, 0.51, 40.59], [7.35, 2.09, 39.0], [3.06, 0.51, 38.93], [4.92, 2.09, 38.84], [1.25, 2.09, 38.3], [7.78, 0.51, 37.23], [4.12, 0.52, 36.76], [5.92, 2.09, 36.54], [1.69, 0.51, 36.5], [3.7, 2.09, 34.8], [7.87, 0.56, 34.75], [1.3, 2.09, 34.52], [6.01, 2.09, 34.07], [4.1, 0.5, 33.0], [0.47, 0.51, 32.42], [2.35, 2.1, 32.31], [6.41, 0.54, 32.27], [0.15, 2.09, 30.64], [4.08, 0.16, 30.54], [5.47, 2.1, 30.47], [2.54, 2.09, 29.87]], "relaxed_positions_A": [[2.11, 2.1, 6.69], [0.01, 0.01, 6.73], [0.0, 12.61, 9.51], [2.11, 2.1, 9.46], [2.1, 2.1, 12.62], [0.0, 0.0, 12.62], [0.0, 0.0, 15.59], [2.1, 2.1, 15.59], [2.1, 2.1, 18.56], [0.0, 0.0, 18.56], [0.0, 0.0, 21.53], [2.1, 2.1, 21.53], [2.09, 2.1, 24.42], [8.4, 0.02, 24.43], [8.29, 12.4, 27.92], [2.13, 2.1, 27.71], [2.11, 6.31, 6.69], [0.01, 4.21, 6.73], [0.0, 4.2, 9.51], [2.11, 6.3, 9.46], [2.1, 6.3, 12.62], [0.0, 4.2, 12.62], [8.41, 4.2, 15.59], [2.1, 6.3, 15.59], [2.1, 6.3, 18.56], [8.41, 4.2, 18.56], [0.0, 4.2, 21.53], [2.1, 6.3, 21.53], [2.07, 6.26, 24.41], [8.4, 4.19, 24.43], [8.29, 4.4, 27.92], [2.3, 5.97, 27.57], [2.11, 10.51, 6.69], [0.01, 8.41, 6.73], [0.0, 8.4, 9.51], [2.11, 10.51, 9.46], [2.1, 10.51, 12.62], [0.0, 8.41, 12.62], [0.0, 8.41, 15.59], [2.1, 10.51, 15.59], [2.1, 10.51, 18.56], [0.0, 8.41, 18.56], [0.0, 8.41, 21.53], [2.1, 10.51, 21.53], [2.07, 10.55, 24.41], [0.02, 8.41, 24.45], [8.19, 8.4, 27.8], [2.3, 10.84, 27.57], [6.31, 2.1, 6.69], [4.21, 0.01, 6.73], [4.21, 12.61, 9.51], [6.31, 2.1, 9.46], [6.3, 2.1, 12.62], [4.2, 0.0, 12.62], [4.2, 0.0, 15.59], [6.3, 2.1, 15.59], [6.3, 2.1, 18.56], [4.2, 0.0, 18.56], [4.2, 0.0, 21.53], [6.3, 2.1, 21.53], [6.31, 2.1, 24.35], [4.19, 0.01, 24.38], [4.31, 0.12, 27.6], [6.9, 2.1, 28.87], [6.31, 6.31, 6.69], [4.21, 4.21, 6.73], [4.21, 4.2, 9.51], [6.31, 6.3, 9.46], [6.3, 6.3, 12.62], [4.2, 4.2, 12.62], [4.2, 4.2, 15.59], [6.3, 6.3, 15.59], [6.3, 6.3, 18.56], [4.2, 4.2, 18.56], [4.2, 4.2, 21.53], [6.3, 6.3, 21.53], [6.34, 6.3, 24.48], [4.19, 4.2, 24.38], [4.31, 4.08, 27.61], [6.25, 6.41, 27.39], [6.31, 10.51, 6.69], [4.21, 8.41, 6.73], [4.21, 8.4, 9.51], [6.31, 10.51, 9.46], [6.3, 10.51, 12.62], [4.2, 8.41, 12.62], [4.2, 8.41, 15.59], [6.3, 10.51, 15.59], [6.3, 10.51, 18.56], [4.2, 8.41, 18.56], [4.2, 8.41, 21.53], [6.3, 10.51, 21.53], [6.34, 10.51, 24.48], [4.17, 8.41, 24.51], [4.23, 8.4, 27.39], [6.25, 10.4, 27.39], [3.15, 3.67, 41.29], [7.8, 3.67, 40.92], [1.3, 5.24, 40.7], [5.45, 3.67, 40.56], [7.4, 5.25, 38.97], [3.11, 3.67, 38.91], [4.97, 5.24, 38.82], [1.3, 5.25, 38.28], [7.83, 3.67, 37.21], [4.17, 3.67, 36.74], [5.96, 5.25, 36.52], [1.74, 3.67, 36.47], [3.72, 5.18, 34.8], [7.89, 3.61, 34.71], [1.28, 5.22, 34.55], [6.04, 5.19, 34.09], [4.1, 3.69, 32.96], [0.49, 3.68, 32.41], [2.3, 5.36, 32.38], [6.41, 3.68, 32.23], [0.03, 5.27, 30.66], [4.06, 4.05, 30.5], [6.05, 5.37, 30.35], [2.28, 5.54, 29.82], [3.15, 6.82, 41.29], [7.8, 6.82, 40.92], [1.3, 8.39, 40.7], [5.45, 6.82, 40.56], [7.4, 8.4, 38.97], [3.11, 6.82, 38.91], [4.97, 8.4, 38.82], [1.3, 8.4, 38.28], [7.83, 6.82, 37.21], [4.17, 6.83, 36.74], [5.96, 8.4, 36.52], [1.74, 6.82, 36.47], [3.72, 8.4, 34.83], [7.87, 6.75, 34.79], [1.21, 8.4, 34.64], [6.06, 8.4, 34.09], [4.16, 6.82, 33.09], [0.45, 6.83, 32.54], [2.26, 8.4, 32.49], [6.47, 6.77, 32.35], [0.01, 8.4, 30.71], [4.16, 6.96, 30.68], [6.06, 8.4, 30.49], [2.31, 8.4, 30.12], [3.15, 9.97, 41.29], [7.8, 9.97, 40.92], [1.3, 11.55, 40.7], [5.45, 9.97, 40.56], [7.4, 11.55, 38.97], [3.11, 9.98, 38.91], [4.97, 11.55, 38.82], [1.3, 11.55, 38.28], [7.83, 9.97, 37.21], [4.17, 9.98, 36.74], [5.96, 11.55, 36.52], [1.74, 9.98, 36.47], [3.72, 11.62, 34.8], [7.87, 10.05, 34.79], [1.28, 11.58, 34.55], [6.04, 11.61, 34.09], [4.16, 9.99, 33.09], [0.45, 9.97, 32.54], [2.3, 11.44, 32.38], [6.47, 10.03, 32.35], [0.03, 11.53, 30.66], [4.16, 9.85, 30.68], [6.05, 11.43, 30.35], [2.28, 11.26, 29.81], [3.15, 0.51, 41.29], [7.8, 0.52, 40.92], [1.3, 2.09, 40.7], [5.45, 0.51, 40.56], [7.4, 2.09, 38.97], [3.11, 0.52, 38.91], [4.97, 2.09, 38.82], [1.3, 2.09, 38.28], [7.83, 0.51, 37.21], [4.17, 0.52, 36.74], [5.96, 2.09, 36.52], [1.74, 0.52, 36.47], [3.73, 2.09, 34.77], [7.89, 0.57, 34.71], [1.32, 2.09, 34.52], [6.03, 2.09, 34.03], [4.1, 0.5, 32.96], [0.5, 0.51, 32.41], [2.35, 2.1, 32.3], [6.41, 0.51, 32.23], [0.16, 2.1, 30.63], [4.06, 0.14, 30.5], [5.4, 2.1, 30.46], [2.62, 2.1, 29.86]], "largest_force_eV_per_A": 0.068}, "notes_on_the_results": {"warnings": ["Spin–orbit coupling may close or invert PbS's gap, so its edges may be out by a few tenths of an eV.", "The joined cell has rearranged, moving an atom of S in PbS by 1.5 Å, and another search could end elsewhere.", "Alone, the slab of IrSi has rearranged, moving an atom of Si by 1.7 Å. Its bare levels are that slab's, and the work is measured against it.", "The joined cell is the search's own, and wasn't started again from the lower bare film, so it may not be the lowest. A lower one would have a higher work, and could have another line-up and dipole.", "The comparison with measurements had each search's own bare slabs and joined cell, so it doesn't test a work that is found this way.", "The comparison with measurements had no search of the whole zone, and took every spin–orbit shift from r²SCAN, so it doesn't test how the edges of PbS are found here."]}, "run_times": ["structure search with the learned potential PET-MAD and D3 (192 atoms): 337 s on 16 vCPUs (AMD EPYC).", "r²SCAN+rVV10 potentials and edges of a bulk crystal in our DFT code (2 atoms): 5 s on 16 vCPUs (AMD EPYC).", "HSE06 band edges of a bulk crystal in our DFT code (2 atoms): 8 s on 16 vCPUs (AMD EPYC).", "r²SCAN+rVV10 relaxation of a slab in our DFT code, 3 runs (96 to 192 atoms): 121 to 650 s each on 16 vCPUs (Intel Xeon).", "r²SCAN+rVV10 single point of a slab in our DFT code (192 atoms): 377 s on 60 vCPUs (Intel Xeon).", "r²SCAN+rVV10 single point of a slab in our DFT code, 2 runs (96 atoms): 148 to 199 s each on 16 vCPUs (Intel Xeon).", "r²SCAN+rVV10 relaxation of the film that starts from the table's slab in our DFT code (96 atoms): 101 s on 16 vCPUs (Intel Xeon).", "r²SCAN+rVV10 single point of the film that starts from the table's slab in our DFT code (96 atoms): 80 s on 16 vCPUs (Intel Xeon).", "HSE06 band edges of PbS, at listed points and over the zone, in our DFT code (2 atoms): 9 s on 16 vCPUs (AMD EPYC).", "HSE06 band edges of PbS over the zone, without and with spin–orbit coupling, each started from r²SCAN, in our DFT code (2 atoms): 54 s on 16 vCPUs (Intel Xeon)."]}